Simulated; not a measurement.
{"film": "amorphous In–Ga–Zn oxide (In:Ga:Zn = 1:3:2)", "defect": "an oxygen vacancy", "series": "Oxygen vacancies in amorphous In–Ga–Zn oxide (In:Ga:Zn = 1:3:2), from site to site", "method": "Plane-wave PAW DFT in our DFT code, at the one k-point (¼, ¼, ¼) and at the film's own fixed lattice. r²SCAN found the structures, with the middle of a smooth cutoff at 330 eV in the searches and then at 540 eV. HSE06, DD-PBE0 and HISS are single points at those structures, at 510 eV. DD-PBE0 has 1/ε∞ = 0.294 of exact exchange, by the film's calculated ε∞, and HISS is a double range-separated hybrid. An even number of electrons was relaxed without spin, and then tested for a lower magnetic state in r²SCAN, but in the hybrids only at saddles with a narrow gap. \"HSE06, relaxed\" is no single point, but has each structure converged again in HSE06. At each charge DFT relaxed starting structures about the site, and for a full shell that stayed there a learned potential proposed more. The lowest form at the site was taken, which needn't be the lowest in the cell. Where hops were searched, it then settled, step by step, into any lower minimum that it reaches with its electrons kept, either over less than 0.2 eV or, if that minimum is no hop away, by a way no higher than its lowest hop. Values are for the settled form unless they say otherwise. A vacancy lies at that O site of the perfect film which is left over when all O are matched to those by the least movement, so it can move while trapped electrons stay on some of the same metals. An ionised one often settles at another site, and its main level then includes that move. Annealing, which wasn't done, would let an ionised one find lower sites and the glass close up further about it, and so raise its levels. A hop moves an O or H by over 1.5 Å to another site, or changes what an H is bonded to. It keeps any trapped electrons at every minimum and saddle on its way, and in r²SCAN has a barrier back of at least 0.15 eV. Its barrier is r²SCAN's highest saddle over the start, with no zero-point energy or correction for images. Where it has several, those within 0.1 eV of that one were tested too, and some lower ones, as where its prefactor is large. Its rate adds the waiting time over any of them that lengthens the wait by a quarter or more in some method. An untested one may still be the slowest. A rate is along that one way, and counts no time in any minimum but the start. A hop's end may fall further. A single hop may be undone, so these aren't the activation energies of diffusion. Climbing-image nudged elastic bands (NEBs) ran towards the likeliest neighbouring minima. A saddle was sought at each hump, and any that converged was relaxed down both sides, until saddles, or NEBs with no hump, joined the two ends, or a few rounds had run. The lowest hops found are given, with each sort of end in turn. Rates are from harmonic transition-state theory with quantum modes and no thermal expansion, times Skodje and Truhlar's tunnelling factor for a parabolic barrier. A prefactor is one saddle's rate divided by exp(−barrier/kT), so it includes the zero-point energy, which the barrier leaves out. Every method's rate has r²SCAN's prefactor, in which any other mode within 15 cm⁻¹ of zero counts as 15. The modes are the whole cell's, at the lower cutoff. Structures and charges are r²SCAN's. In, Ga and Zn count as bonded to O within 2.65, 2.35 and 2.5 Å, and to H within 2.45, 2.2 and 2.25. A bond to O is broken or made if it passes that by 0.15 Å on both sides. Coordinates are in Å from the O, the vacant site, the H or the middle of two H.", "film's_making": "The film is modelled by 8 cubic, periodic and stoichiometric cells of 168 atoms, with no surface and no hydrogen of their own. A learned potential cooled each from a melt, at 10 K/ps from 1,900 to 700 K, at no pressure. r²SCAN relaxed the cells to zero pressure, though a cube keeps a shear stress of about 1 GPa, and aged them: it put a vacancy (neutral, and +2) or a proton at each O, or a hydride beside each metal atom, relaxed, undid that and relaxed again, and kept any form that was over 0.04 eV lower with no O–O or metal–metal bond. A wider search can still find lower ones. A sputtered or ALD film isn't made so, and its structure may differ.", "known_errors": "At 34 sites r²SCAN's search was repeated with twice the effort and another seed. Of their 50 lowest barriers, 37 stayed within 0.05 eV. The rest moved by a median of 24%, and three several-fold, mostly as the defect began in another form. At the full cutoff and with opposite finite differences, 12 hops' r²SCAN prefactors moved by 0.08 of a decade (root mean square; 20%), but the harmonic approximation itself wasn't tested. Converged again in cells eight times as large, in r²SCAN at the lower cutoff, 61 barriers moved by 0.10 eV (root mean square; 12% of their mean), and most where the defect rearranges the film widely. Nine more had saddles whose filled level lay over r²SCAN's conduction edge or within 0.3 eV of it, and at least four of those ionised. Even with their electrons kept at the defect, the nine fell by 25% on average (17% in HSE06 at those structures), and two by over 75%. At the same structures, 31 r²SCAN barriers differed in VASP by 0.05 eV (root mean square; 6%). Against the RPA at the same structures, 36 barriers of defects with H were on average 12% lower in r²SCAN, and 7 to 8% in HSE06 and DD-PBE0, while HISS's scattered by 12%. For 24 of bare vacancies, the root mean square difference was 5% in HSE06 and DD-PBE0, 10% in r²SCAN and 14% in HISS. ", "lab_check": "We found no measured barrier or rate that is known to be this defect's, so these values are unchecked. Models of films' anneals and transistors' drift that were built on like calculations have missed their tests against measurements.", "cell": {"atoms": "In12 Ga36 Zn24 O96", "side_Å": 12.92, "film's_density_g/cm³": 5.48}, "site": "cell 4, site 145 (In2Ga), an O that was chosen at random, apart from its cell's others", "charges": [{"charge": "+2", "start": {"vacant_O_site_in_the_perfect_film": {"its_metals_(and_how_many_O_each_has)": "Ga at 1.85 Å (5 O), In at 2.09 Å (5 O), In at 2.09 Å (6 O)", "Bader_charge_e": -1.28, "electron's_potential_energy_over_the_mean_at_O_eV": 0.24}}, "search": "12 relaxations at neighbouring places, 33 NEBs and 36 saddles", "hops": [{"hop": "the vacancy moves", "saddles_on_the_way": 2, "at_the_highest": "a rearrangement on the way", "film's_change": {"furthest_move": "O by 2.13 Å", "move_over_0.5_Å": "5 O and 2 Ga", "bonds_broken": "3 Ga–O and 1 Zn–O", "bonds_made": "2 In–O, 2 Ga–O and 1 Zn–O"}, "saddle": {"its_unstable_mode_moves_most": "Ga", "moving_O's_metals": "Ga at 1.83 Å (4 O), Ga at 1.87 Å (4 O)", "atoms_within_3.5_Å_of_the_moving_O_xyz": "O 0.00 0.00 0.00; Ga -0.91 1.56 0.30; Ga -0.77 -1.16 -1.25; Ga 1.98 1.17 0.52; O 0.72 2.55 0.26; O -1.45 2.02 -1.38; O -0.78 -2.74 -0.29; O 0.28 -0.82 -2.73; O 2.03 0.19 2.05; O -0.76 -1.08 2.74; Zn -1.75 -2.18 1.24; O -1.73 1.77 1.89; Ga 1.09 -1.13 2.92; O 3.30 0.55 -0.66; O 2.39 -2.30 -1.00; O -2.39 -1.40 -2.09; In 0.43 2.88 -1.93", "imaginary_wavenumber_cm⁻¹": 78}, "end": {"metals_about_the_emptied_site": "Ga2Zn"}, "end_over_the_start_eV": {"r²SCAN": -0.06, "HSE06": 0.05, "DD-PBE0": 0.07, "HISS": 0.1, "HSE06, relaxed": 0.05}, "barrier_eV": {"r²SCAN": 0.43, "HSE06": 0.51, "DD-PBE0": 0.56, "HISS": 0.69, "HSE06, relaxed": 0.51}, "barrier's_range_across_methods": {"eV": 0.26, "percent_of_their_mean": 48}, "zero-point_change_eV": -0.04, "rates": {"100 °C": {"prefactor_THz": 4.6, "log10_of_the_rate_per_second": {"r²SCAN": 6.8, "HSE06": 5.8, "DD-PBE0": 5.1, "HISS": 3.4, "HSE06, relaxed": 5.8}, "range_in_decades": 3.5}, "250 °C": {"prefactor_THz": 3.7, "log10_of_the_rate_per_second": {"r²SCAN": 8.4, "HSE06": 7.7, "DD-PBE0": 7.2, "HISS": 5.9, "HSE06, relaxed": 7.6}, "range_in_decades": 2.5}, "400 °C": {"prefactor_THz": 3.3, "log10_of_the_rate_per_second": {"r²SCAN": 9.3, "HSE06": 8.7, "DD-PBE0": 8.3, "HISS": 7.4, "HSE06, relaxed": 8.7}, "range_in_decades": 1.9}}}, {"hop": "the vacancy moves", "saddles_on_the_way": 6, "at_the_highest": "a rearrangement on the way", "film's_change": {"furthest_move": "O by 1.84 Å", "move_over_0.5_Å": "10 O, 5 Ga, 8 Zn and 1 In", "bonds_broken": "1 In–O, 5 Ga–O and 6 Zn–O", "bonds_made": "4 In–O, 5 Ga–O and 7 Zn–O"}, "saddle": {"its_unstable_mode_moves_most": "Ga", "moving_O's_metals": "Ga at 1.81 Å (4 O), Ga at 1.92 Å (4 O), In at 2.40 Å (6 O)", "atoms_within_3.5_Å_of_the_moving_O_xyz": "O 0.00 0.00 0.00; Ga -0.92 0.68 1.41; Ga 0.64 1.06 -1.47; In -0.85 -1.57 -1.60; O -0.17 0.07 -2.76; Ga 2.06 -1.15 1.58; O -0.42 2.63 -1.29; O -0.67 -2.91 0.02; O -0.03 2.36 1.88; O 2.45 0.91 -1.52; O -1.06 -0.44 2.85; O -2.46 1.69 1.04; O 1.77 0.27 2.66; O 1.31 -2.36 -2.04; O 3.29 -0.93 0.34; O -2.96 -0.99 -1.50", "imaginary_wavenumber_cm⁻¹": 92}, "end": {"metals_about_the_emptied_site": "Ga3"}, "end_over_the_start_eV": {"r²SCAN": -0.1, "HSE06": -0.02, "DD-PBE0": -0.01, "HISS": 0.06, "HSE06, relaxed": -0.03}, "barrier_eV": {"r²SCAN": 0.56, "HSE06": 0.63, "DD-PBE0": 0.65, "HISS": 0.72, "HSE06, relaxed": 0.62}, "barrier's_range_across_methods": {"eV": 0.16, "percent_of_their_mean": 25}, "zero-point_change_eV": -0.03, "rates": {"100 °C": {"prefactor_THz": 23.0, "log10_of_the_rate_per_second": {"r²SCAN": 5.8, "HSE06": 4.9, "DD-PBE0": 4.5, "HISS": 3.7, "HSE06, relaxed": 4.9}, "range_in_decades": 2.1}, "250 °C": {"prefactor_THz": 21.0, "log10_of_the_rate_per_second": {"r²SCAN": 8.0, "HSE06": 7.3, "DD-PBE0": 7.0, "HISS": 6.4, "HSE06, relaxed": 7.3}, "range_in_decades": 1.5}, "400 °C": {"prefactor_THz": 20.0, "log10_of_the_rate_per_second": {"r²SCAN": 9.1, "HSE06": 8.6, "DD-PBE0": 8.4, "HISS": 8.0, "HSE06, relaxed": 8.6}, "range_in_decades": 1.2}}}, {"hop": "the vacancy moves", "saddles_on_the_way": 4, "at_the_highest": "a rearrangement on the way", "film's_change": {"furthest_move": "O by 2.69 Å", "move_over_0.5_Å": "13 O, 1 In, 4 Ga and 5 Zn", "bonds_broken": "2 In–O, 3 Ga–O and 7 Zn–O", "bonds_made": "4 In–O, 3 Ga–O and 6 Zn–O"}, "saddle": {"its_unstable_mode_moves_most": "O", "moving_O's_metals": "Ga at 1.77 Å (4 O), In at 2.07 Å (5 O)", "atoms_within_3.5_Å_of_the_moving_O_xyz": "O 0.00 0.00 0.00; Ga -1.61 0.12 0.73; In 0.73 -1.93 0.09; In 1.96 0.24 2.09; O 0.95 -1.58 2.21; Zn -1.11 0.05 -2.67; O 1.97 -1.49 -1.61; O -1.22 1.86 -2.06; O -2.41 1.84 0.70; O -1.80 -0.75 2.45; O 1.88 1.89 -1.67; O -1.05 -3.03 -0.09; O -3.17 -0.56 0.08; O 0.57 1.74 2.72; Zn 2.29 0.23 -2.43", "imaginary_wavenumber_cm⁻¹": 106}, "end": {"metals_about_the_emptied_site": "In2Ga"}, "end_over_the_start_eV": {"r²SCAN": 0.13, "HSE06": 0.16, "DD-PBE0": 0.18, "HISS": 0.25, "HSE06, relaxed": 0.15}, "barrier_eV": {"r²SCAN": 0.89, "HSE06": 0.95, "DD-PBE0": 0.95, "HISS": 0.94, "HSE06, relaxed": 0.95}, "barrier's_range_across_methods": {"eV": 0.06, "percent_of_their_mean": 6}, "zero-point_change_eV": 0.03, "rates": {"100 °C": {"prefactor_THz": 3.6, "log10_of_the_rate_per_second": {"r²SCAN": 0.5, "HSE06": -0.3, "DD-PBE0": -0.2, "HISS": -0.1, "HSE06, relaxed": -0.2}, "range_in_decades": 0.8}, "250 °C": {"prefactor_THz": 4.5, "log10_of_the_rate_per_second": {"r²SCAN": 4.1, "HSE06": 3.5, "DD-PBE0": 3.5, "HISS": 3.6, "HSE06, relaxed": 3.5}, "range_in_decades": 0.6}, "400 °C": {"prefactor_THz": 5.0, "log10_of_the_rate_per_second": {"r²SCAN": 6.0, "HSE06": 5.6, "DD-PBE0": 5.6, "HISS": 5.7, "HSE06, relaxed": 5.6}, "range_in_decades": 0.4}}}]}, {"charge": "0", "start": {"vacant_O_site_in_the_perfect_film": {"its_metals_(and_how_many_O_each_has)": "Ga at 1.85 Å (5 O), In at 2.09 Å (5 O), In at 2.09 Å (6 O)", "Bader_charge_e": -1.28, "electron's_potential_energy_over_the_mean_at_O_eV": 0.24}, "trapped_electrons": {"of_the_highest_filled_level": "In with 4 O has 15% (and gains 0.53 e), Ga with 4 O has 13% (and gains 0.42 e), In with 5 O has 9% (and gains 0.26 e)", "closest_of_those_metals": "In–Ga at 2.78 Å, against 3.36 in the perfect film"}}, "search": "13 relaxations at neighbouring places, 19 NEBs and 19 saddles", "ionising": "It can give electrons to the conduction band. In r²SCAN the lowest such way found has its top 0.58 eV over the start. That is only an upper bound, and has no rate, since the band lies well over its true edge at this k-point. That way is lower than any hop that was found at this charge, so in r²SCAN it would probably ionise first.", "hops": [{"hop": "the vacancy moves", "saddles_on_the_way": 2, "film's_change": {"furthest_move": "O by 2.35 Å", "move_over_0.5_Å": "3 O, 2 Ga, 1 Zn and 1 In", "bonds_broken": "2 Ga–O and 3 Zn–O", "bonds_made": "1 In–O, 2 Ga–O and 3 Zn–O"}, "saddle": {"its_unstable_mode_moves_most": "O", "moving_O's_metals": "Ga at 1.81 Å (4 O), Zn at 2.01 Å (5 O)", "atoms_within_3.5_Å_of_the_moving_O_xyz": "O 0.00 0.00 0.00; Ga -0.30 -0.99 -1.49; Zn -0.86 -1.53 0.97; O -0.20 -2.66 -0.59; O 0.29 -0.64 2.72; In 2.54 -0.05 -1.52; O 0.95 -0.56 -2.81; O -0.62 2.64 -1.34; Ga -0.33 3.04 0.42; O -0.90 2.33 1.98; Ga -0.73 0.85 2.98; O -2.88 -1.44 0.35; O -1.72 -1.33 -2.53", "imaginary_wavenumber_cm⁻¹": 60}, "end": {"trapped_electrons": {"of_the_highest_filled_level": "In with 4 O has 24% (and gains 0.75 e), Ga with 4 O has 8% (and gains 0.21 e)", "closest_of_those_metals": "In–Ga at 2.80 Å, against 3.11 in the perfect film"}, "metals_about_the_emptied_site": "Ga2Zn"}, "end_over_the_start_eV": {"r²SCAN": 0.66, "HSE06": 0.73, "DD-PBE0": 0.78, "HISS": 0.88, "HSE06, relaxed": 0.7}, "barrier_eV": {"r²SCAN": 1.03, "HSE06": 1.1, "DD-PBE0": 1.14, "HISS": 1.25, "HSE06, relaxed": 1.1}, "barrier's_range_across_methods": {"eV": 0.22, "percent_of_their_mean": 19}, "zero-point_change_eV": -0.06, "rates": {"100 °C": {"prefactor_THz": 95.0, "log10_of_the_rate_per_second": {"r²SCAN": 0.0, "HSE06": -0.9, "DD-PBE0": -1.5, "HISS": -2.9, "HSE06, relaxed": -0.9}, "range_in_decades": 2.9}, "250 °C": {"prefactor_THz": 78.0, "log10_of_the_rate_per_second": {"r²SCAN": 3.9, "HSE06": 3.3, "DD-PBE0": 2.9, "HISS": 1.8, "HSE06, relaxed": 3.3}, "range_in_decades": 2.1}, "400 °C": {"prefactor_THz": 71.0, "log10_of_the_rate_per_second": {"r²SCAN": 6.1, "HSE06": 5.6, "DD-PBE0": 5.3, "HISS": 4.5, "HSE06, relaxed": 5.6}, "range_in_decades": 1.6}}, "notes": ["At the end, in r²SCAN, the highest filled level lies over the conduction edge or within 0.3 eV of it, so in a larger cell the band may take its electrons."]}]}], "note_on_the_runs": "A run of rough relaxations has up to four, with the time of all and the steps of the longest.", "run_times": ["rough r²SCAN relaxations of a search, in our DFT code, 7 runs (167 atoms): 37 to 481 s each on 8 vCPUs (AMD EPYC).", "rough r²SCAN bands, with their saddles and descents, in our DFT code, 52 runs (167 atoms): 113 to 1,981 s each on 8 vCPUs (AMD EPYC, Intel Xeon).", "r²SCAN saddle search and single point, in our DFT code, 5 runs (167 atoms): 209 to 326 s each on 8 vCPUs (AMD EPYC).", "single points in HSE06, DD-PBE0, HISS, with the search for lower states, in our DFT code, 7 runs (167 atoms): 36 to 54 s each on one H200.", "HSE06 saddle search and single point, in our DFT code, 3 runs (167 atoms): 25 to 31 s each on one H200.", "r²SCAN relaxation and single point, in our DFT code, 4 runs (167 atoms): 229 to 248 s each on 8 vCPUs (AMD EPYC).", "HSE06 relaxation and single point, in our DFT code, 4 runs (167 atoms): 20 to 30 s each on one H200.", "the whole cell's rough r²SCAN force constants, by finite differences, in our DFT code, 5 runs (167 atoms): 147 to 194 s each on one H200.", "single points in HSE06, DD-PBE0, HISS, with the search for lower states, in our DFT code (167 atoms): 57 s on one H100.", "HSE06 saddle search and single point, in our DFT code (167 atoms): 36 s on one H100.", "the whole cell's rough r²SCAN force constants, by finite differences, in our DFT code, 2 runs (167 atoms): 202 to 226 s each on one H100.", "single points in r²SCAN, HSE06, DD-PBE0, HISS, with the search for lower states, in our DFT code, 2 runs (167 atoms): 43 to 46 s each on one H100."]}